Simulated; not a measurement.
{"formula": "KCmSiSe4", "space_group": "P2_1", "property": "effective masses", "method": {"name": "r²SCAN+rVV10 without spin–orbit coupling or phonons, as the bare bands' conductivity masses, averaged over each edge's carriers at 300 K", "program": "The DFT code and BoltzTraP2 26.3.1", "known_error": "We have no test on magnets or on bands as narrow as its electrons', whose masses depend strongly on the functional, and whose real carriers often hop as small polarons."}, "notes": ["A carrier's mass is the harmonic mean over directions.", "The distance to the next band is the least at one k-point, among the states within 0.1 eV of the edge.", "The moments are held in their order, which a real crystal may have lost at 300 K. Another order, even of nearly the same energy, can halve or double a heavy mass.", "Values are capped at 50 mₑ. A heavier mass is only rough, and the interpolation's noise can make it far too light.", "In reality an actinide's 5f bands are much changed by spin–orbit coupling and by correlation, which are left out, so the figures for any edge that is made of them are only a rough guide.", "The remaining notes are on the crystal's structure and ground state.", "Nearly all the compounds of Cm from which the hull is built are copies of like elements' compounds, so a missing competing phase is likelier than usual.", "The gap in r²SCAN+rVV10 is typically 20 to 30% too narrow, by our tests.", "With spin–orbit coupling a gap in r²SCAN+rVV10 is usually too narrow, so it needn't be nearer the real one than the gap without.", "r²SCAN+rVV10 can choose the wrong magnetic order, or give one to a crystal that really has none."], "caution": "The crystal's structure or ground state is in some doubt; see the notes after the results.", "structure": {"cell": {"a": 6.702, "b": 6.941, "c": 8.831, "beta": 108.01}, "sites": [["K", "2a", 0.2396, 0, 0.4366], ["Cm", "2a", 0.2693, 0.0118, 0.9476], ["Si", "2a", 0.284, 0.4768, 0.182], ["Se", "2a", 0.0829, 0.4269, 0.9261], ["Se", "2a", 0.0876, 0.4756, 0.3465], ["Se", "2a", 0.4705, 0.739, 0.7684], ["Se", "2a", 0.4854, 0.7468, 0.216]], "relaxed_in": "r²SCAN+rVV10", "starting_structure": "a guess, made by putting other elements into another crystal's structure, with its cell estimated from like compounds, by learned potentials and a fit to DFT's volumes"}, "values": {"electron_mass_mₑ": 19, "electron_masses_by_direction_mₑ": {"along b": 8.2, "at 19° from [10−1]": 35, "at 3° from [101]": "over 50"}, "electron_density_of_states_mass_mₑ": 8.9, "effective_density_of_conduction_states_at_300_K_per_cm3": 6.7e+20, "distance_to_the_next_conduction_band_of_its_spin_eV": 0.0, "hole_mass_mₑ": 1.6, "hole_masses_by_direction_mₑ": {"along b": 0.56, "at 20° from a": 10, "at 5° from [101]": 20}, "hole_density_of_states_mass_mₑ": 4.4, "effective_density_of_valence_states_at_300_K_per_cm3": 2.3e+20, "distance_to_the_next_valence_band_of_its_spin_eV": 0.01}, "ground_state": {"method": "r²SCAN+rVV10", "program": "dft", "energy_above_hull_meV_per_atom": 0, "magnetic_order": "antiferromagnetic"}, "notes_on_the_results": {"notes": ["Electrons: 8.18 mₑ along b, 34.9 at 19° from [10−1] and 150 at 3° from [101], with a harmonic mean of 19.0. Their density-of-states mass, with all bands and valleys, is 8.92 mₑ. At the edge's own wavevector, the next band of its spin lies 0.08 eV higher. Among the states within 0.1 eV of the edge, that vertical distance falls to zero.", "The magnetic cell is twice as large as the crystal's primitive cell. That folds the bands, so the next band can be the same one, brought from another wavevector.", "The remaining notes are on the crystal's structure and ground state.", "The ground state's band edges weren't searched for again with spin–orbit coupling, so its gap with that may be too wide."]}, "run_times": {"this_property": ["r²SCAN+rVV10 single point with band energies, 9 runs (28 atoms, 60 k-points, spin-polarised): from 2.1 min (bands at 1 k-point) to 27 min (bands at 160 k-points) on 16 vCPUs (Intel Xeon), summing to 2.3 h.", "BoltzTraP2, band interpolation and Boltzmann transport (28 atoms, 48 bands, 592 irreducible k-points): 23 s on 4 vCPUs (Intel Xeon).", "Together these used 36 vCPU-hours."]}}